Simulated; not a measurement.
{"series": "The size of Mg on a site of Al in crystals with a gap, at the charge -1", "what_changes": "the host", "about": "These values are gathered from the members' own records, and the series may have further members that aren't given here. A pair of members is compared in the methods that have both. The methods disagree on it if two put it in opposite orders, each by more than any stated margin, and it's otherwise too close to tell if one is within that margin. Signs are counted likewise. A percentage is null where the mean size is within the margin. Agreement between methods doesn't show that they're right.", "quantities": [{"quantity": "the relaxation volume with the Fermi level tied to the valence band's edge, in Å³", "methods_and_checks": ["Plane-wave PAW DFT, from supercells' stresses, with each method on its own lattice. Against measurements, and as a share of their mean size, HSE06 missed the volumes of 12 dopants in Si, Ge, GaAs and diamond by 20% on average, the pressure shifts of 16 levels in Si, Ge, GaAs and InP by 19%, and the traceless dipoles of 6 defects in Si and diamond by 26%, with every clear sign right. Most of those levels' shifts are largely the band's own. No other host was checked, and so no oxide or nitride."], "members": [{"member": "rhombohedral LaAlO3", "HSE06": 7.4, "DD-r²SCAN": 7.1, "r²SCAN": 7.1, "HSEsol": 6.9}, {"member": "wurtzite AlN", "HSE06": 5.0, "DD-r²SCAN": 5.0, "r²SCAN": 4.9}, {"member": "α-Al2O3", "HSE06": 4.6, "DD-r²SCAN": 4.5, "r²SCAN": 4.5, "HSEsol": 4.4}, {"member": "θ-Al2O3", "HSE06": 5.3, "DD-r²SCAN": 5.1, "r²SCAN": 5.3, "HSEsol": 5.1}], "agreement": {"margin": 0.7, "all methods": {"on_each_member's_sign": {"agree": 4, "disagree": 0}, "on_each_pair's_order": {"agree": 3, "disagree": 0, "too_close_to_tell": 3}}, "DD-r²SCAN against HSE06": {"on_each_member's_sign": {"agree": 4, "disagree": 0}, "on_each_pair's_order": {"agree": 3, "disagree": 0, "too_close_to_tell": 3}, "mean_difference": -0.15, "mean_absolute_difference_as_percent_of_the_mean_size": 2.7, "mean_absolute_difference_in_changes_between_members_as_percent_of_their_mean_size": 11.5}, "r²SCAN against HSE06": {"on_each_member's_sign": {"agree": 4, "disagree": 0}, "on_each_pair's_order": {"agree": 3, "disagree": 0, "too_close_to_tell": 3}, "mean_difference": -0.125, "mean_absolute_difference_as_percent_of_the_mean_size": 2.2, "mean_absolute_difference_in_changes_between_members_as_percent_of_their_mean_size": 10.3}, "HSEsol against HSE06": {"on_each_member's_sign": {"agree": 3, "disagree": 0}, "on_each_pair's_order": {"agree": 2, "disagree": 0, "too_close_to_tell": 1}, "mean_difference": -0.3, "mean_absolute_difference_as_percent_of_the_mean_size": 5.2, "mean_absolute_difference_in_changes_between_members_as_percent_of_their_mean_size": 10.7}}}]}